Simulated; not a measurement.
{"reaction": "Ir(acac)(cod) + SiH2Cl2 → Ir(SiH2Cl)(acac)(cod)Cl", "what": "Oxidative addition in the gas: the metal inserts into the Si–Cl bond of SiH2Cl2.", "abbreviations": {"acac": "acetylacetonate, C5H7O2", "cod": "1,5-cyclooctadiene, C8H12"}, "about": "One reaction of two uncharged molecules in the gas. The first is a precursor for atomic layer or chemical vapour deposition, a fragment of one or the product of its earlier exchanges, and the other a co-reactant, etchant, by-product or radical that it may meet. Such reactions run where doses overlap, and are only analogues of those on a surface. The reaction was listed by rule, so the same pair may react faster in another way, and its molecules may never have been made. Each is taken as a monomer, though some, such as BH3 and many of Al's, dimerise. Formulas show which atoms are joined, and no multiple bonds.", "method": {"program": "PySCF 2.15.1, in Gaussian basis sets with density fitting. Elements beyond Kr have scalar-relativistic core potentials, and lighter ones no relativity.", "search": "The learned potential OrbMol-v2 searched each molecule's shapes, conformers and spins. It sought the path from random guesses with the bonds half made, and by drawing the free molecules together, and followed each saddle down on both sides. Isomers of one complex are taken to interconvert freely.", "structures": "The lowest few forms of each molecule and the lowest path's saddles were relaxed in ωB97X-D3(BJ), in def2-TZVP with def2-SVP on C and H. So were that path's intermediates, and the reactants' complex and the deepest one where the potential binds them by over 34 kJ/mol, in one whole spin. That functional also gave the harmonic vibrations (by finite differences), the dipoles, the Mayer bond orders and the Hirshfeld charges, whose free atoms are spherical, spin-restricted Hartree–Fock ones.", "energies": "Single points on those structures in def2-TZVPD, with no counterpoise correction. ωB97M-V is the main method, and each molecule has the spin that is lowest in it. Open shells are unrestricted, and so is a singlet saddle, pair's complex or molecule with a partly filled d shell, where ωB97X-D3(BJ) finds that lower. Those states were tested for stability only in that functional, from which the others start. The d⁰ molecules of Cr, Ru and Os were tested too, unless a doubt says otherwise, but are taken as open shells only where all four functionals prefer that by 8 kJ/mol or more, since exact exchange favours it. Other singlet molecules are restricted and untested. r²SCAN has no exact exchange, and usually puts barriers too low. Spin–orbit coupling is left out, but for the levels of free O, OH and halogen atoms, which are from separate first-order PBE0 runs in our DFT code.", "thermal_terms": "Ideal gases at 1 bar, of rigid rotors with unscaled harmonic vibrations, each in one conformer. The entropy of modes under about 100 cm⁻¹ is damped by Grimme's formula. All the methods share these terms.", "rates": "Transition-state theory from the free reactants over each saddle, with Eckart's tunnelling. That is in series with their meeting, as hard spheres 5 Å across, and with the products' parting, by detailed balance with such a meeting (or for a single product, with its falling apart at kT/h). They're forward rates, in the limit of high pressure, with any complex in a steady state. An error of 10 kJ/mol changes one eightfold at 300 °C. The shared entropies' error can be tenfold too, and isn't in the spread."}, "known_errors": ["Against measurements on small molecules, ωB97M-V missed three of our five marks. Its reaction enthalpies are off by 7 kJ/mol on average (8%) in 27 cases with no transition metal, which passed, and by 20 (24%) in 14 with one, which missed. Its 16 rates of abstraction are off threefold on average, which passed. Its 12 other rates are off twentyfold, and their changes between like cases by 106%, which missed. The worst are its only two of transition metals: Ti(NMe2)4 with NH3 is ten million times too slow, for no known reason, and Fe(CO)4 with H2, which changes spin, 20,000 times too fast. Its 20 activation energies are off by 7 kJ/mol (42%), which missed. In that order CCSD(T), which lacks that Ti case, is off by 6%, 16%, elevenfold, eightfold and 21%. Four more cases have no calculated rate. Nearly all the rates are of silanes and germanes, and none is of Mo, W, Ru, Rh or Ir, nor of an exchange between centres, a silylation, an addition to an oxo or a transfer of O.", "In 47 random cases with a rate, most of them small, a separate search from other random starts gave one over ten times higher in 1 (2%), by 300,000 times, and over ten times lower in 2.", "DFT refines only the potential's lowest saddle for a stage, unless that fails. "], "molecules": {"Ir(acac)(cod)": {"spin": "singlet", "charges_e": ["Ir +0.20"], "dipole_D": 1.87, "symmetry_number": 2}, "SiH2Cl2": {"spin": "singlet", "reacting_bonds": ["Si–Cl 2.04 Å, order 1.18"], "charges_e": ["Si +0.35"], "dipole_D": 1.23, "symmetry_number": 2}, "Ir(SiH2Cl)(acac)(cod)Cl": {"spin": "singlet", "reacting_bonds": ["Ir–Si 2.37 Å, order 0.84", "Ir–Cl 2.36 Å, order 0.77"], "charges_e": ["Ir +0.26"], "dipole_D": 5.44, "symmetry_number": 1}}, "the_parted_bond_in_the_product": "Si–Cl 2.77 Å, order 0.21", "reaction_enthalpy_at_298_K_kJ_mol": {"ωB97M-V": -26.3, "PW6B95-D3(BJ)": -22.0, "PBE0-D3(BJ)": -21.8, "r²SCAN-D4": -24.0, "range": "4.5 kJ/mol, 19% of their mean size", "signs": "agree"}, "of_which_zero_point_kJ_mol": 8.9, "reaction_entropy_at_298_K_J_mol_K": -191.3, "ωB97M-V_reaction_free_energy_at_1_bar_kJ_mol": {"100 °C": 45.5, "200 °C": 64.9, "300 °C": 84.2, "400 °C": 103.4}, "paths": [{"whole_spin": "singlet", "tries": 208, "path": "The lowest found. A lower one may exist.", "stages": [{"saddle_between": "the reactants' complex and the product, by descents on the potential, whose saddle is like this one", "imaginary_mode_cm-1": "73i", "enthalpy_over_the_free_reactants_at_298_K_kJ_mol": {"ωB97M-V": 34.7, "PW6B95-D3(BJ)": 31.6, "PBE0-D3(BJ)": 30.8, "r²SCAN-D4": 29.2, "range": "5.5 kJ/mol, 17% of their mean size", "signs": "agree"}, "of_which_zero_point_kJ_mol": 6.0, "entropy_at_298_K_J_mol_K": -195.8, "parting": ["Si–Cl 2.21 Å, order 0.82"], "forming": ["Ir–Si 2.55 Å, order 0.56", "Ir–Cl 2.46 Å, order 0.43"], "charge_on_the_first_reactants_atoms_e": 0.19, "structure_Å": "Ir 0.00 0.00 0.00; C -4.24 0.75 0.56; H -4.17 1.31 1.51; H -5.05 1.16 -0.06; H -4.46 -0.29 0.82; C -2.90 0.80 -0.14; O -1.93 0.40 0.60; C -2.82 1.26 -1.45; H -3.76 1.58 -1.92; C -1.64 1.43 -2.21; C -1.73 2.07 -3.57; H -1.04 2.93 -3.62; H -1.39 1.34 -4.33; H -2.75 2.40 -3.82; O -0.48 1.09 -1.85; C 0.54 0.36 1.98; H -0.35 0.36 2.61; C 0.72 1.54 1.16; H -0.05 2.32 1.27; C 2.10 2.04 0.74; H 2.09 3.14 0.69; H 2.85 1.78 1.50; C 2.49 1.48 -0.64; H 3.59 1.47 -0.77; H 2.09 2.14 -1.42; C 1.92 0.10 -0.89; H 1.79 -0.15 -1.95; C 1.93 -0.96 0.02; H 1.81 -1.96 -0.41; C 2.64 -0.91 1.37; H 3.51 -0.24 1.30; H 3.05 -1.91 1.59; C 1.70 -0.47 2.50; H 1.27 -1.36 2.99; H 2.24 0.08 3.29; Cl -2.11 -3.84 0.97; Si -0.73 -2.23 0.99; H 0.54 -2.93 1.21; H -1.31 -1.58 2.18; Cl -0.92 -1.95 -1.20"}]}], "rates": {"°C": [100, 200, 300, 400], "log10_rate_constant_cm3_per_molecule_and_s": {"ωB97M-V": [-21.6, -20.4, -19.6, -19.0], "PW6B95-D3(BJ)": [-21.1, -20.0, -19.3, -18.8], "PBE0-D3(BJ)": [-21.0, -20.0, -19.2, -18.7], "r²SCAN-D4": [-20.8, -19.8, -19.1, -18.6], "range": [0.8, 0.6, 0.5, 0.4]}, "ωB97M-V_log10_chance_per_collision": [-11.9, -10.8, -10.1, -9.5], "ωB97M-V_limited_at_300_°C_by": "a saddle", "ωB97M-V_tunnelling_factor_at_the_highest_saddle": [1.0, 1.0, 1.0, 1.0]}, "doubts": ["A single product has to lose its energy in collisions, so at a reactor's low pressure the rate can be far lower, or the product may fall apart in another way."], "run_times": ["search over shapes, conformers and spins, with the learned potential OrbMol-v2, 2 runs (35 to 40 atoms): 185 to 250 s each on 16 vCPUs (AMD EPYC).", "ωB97X-D3(BJ) relaxations and vibrations, and single points in four functionals, in PySCF (35 atoms): 6,619 s on 16 vCPUs (AMD EPYC).", "search over shapes, conformers and spins, with the learned potential OrbMol-v2 (5 atoms): 13 s on 4 vCPUs (Intel Xeon).", "ωB97X-D3(BJ) relaxations and vibrations, and single points in four functionals, in PySCF (5 atoms): 66 s on 4 vCPUs (AMD EPYC).", "ωB97X-D3(BJ) relaxations and vibrations, and single points in four functionals, in PySCF (40 atoms): 13,100 s on 32 vCPUs (AMD EPYC).", "search for a reaction's path, with the learned potential OrbMol-v2, 2 runs (40 atoms): 2,341 to 3,587 s each on 16 vCPUs (AMD EPYC, Intel Xeon).", "ωB97X-D3(BJ) saddle search and vibrations, and single points in four functionals, in PySCF (40 atoms): 10,504 s on 32 vCPUs (AMD EPYC)."]}